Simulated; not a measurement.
{"property": "local vibrational modes of a defect", "host": "crystalline InGaZnO₄, with Ga and Zn ordered in rows", "formula": "InGaZnO4", "defect": "a vacancy of Ga paired with an interstitial H", "symbol": "v_Ga–H_i", "charge": "-2", "space_group_of_the_host": "P2/m", "series": ["Local modes of an interstitial H paired with another defect, in crystalline InGaZnO₄, with Ga and Zn ordered in rows", "Local modes of v_Ga–H_i in crystalline InGaZnO₄, with Ga and Zn ordered in rows, by charge", "Local modes of v_Ga–H_i(-2) across hosts"], "method": "Every value is calculated by DFT, and not measured, in the plane-wave PAW program VASP 6.6.1, and is in the meta-GGA r²SCAN unless it's under another method's name. The cell has 84 sites, on the lattice of r²SCAN in our DFT code, with one mean-value k-point, a cutoff of 500 eV and the PAW files Ga_d_GW, H_GW, In_d, O_GW_new and Zn_GW. Its charge has a uniform background, and its forces no correction for that. Each run began with a rough one in PBEsol, from neutral atoms, whose mismatch in charge can set off a BRMIX warning there. The form and spin that it starts from were the lowest at this charge in HSE06, in a search of many sites, shapes and spins in our DFT code, on an earlier build, in which this charge is stable for some Fermi levels. That leaves out states whose carrier spreads into the host's bands. Such a search misses a lower form in about 4% of cases. r²SCAN relaxed that start, and moved the light atom (H#1) by ±0.02 Å along three axes. The other force constants began as the perfect supercell's in r²SCAN, with guessed springs for new bonds. Those that a local mode needs were then calculated, by further moves along it, until at least 95% of it lay along calculated moves. That analysis is by our own code. To compare methods, the screened hybrid HSE06 and the GGAs PBEsol and RPBE were each set to relax the defect in that cell, and to move it there along the highest of those modes, up to three (only the highest of a degenerate set), allowing for a small change in their shape. All keep that one lattice. Each method's own would change its values. A stretch's anharmonic levels solve Schrödinger's equation on r²SCAN's curve along that mode alone. That leaves out its coupling to bends, rotation and the neighbours' own motion, which matters most for H between two atoms or in a strong hydrogen bond. There is no dispersion term, spin–orbit coupling, temperature or zero-point expansion of the lattice.", "lab_check": "For modes of H, r²SCAN passed a check against 43 measured lines, mostly stretches, in Si, Ge, III–V and II–VI compounds and oxides. Taking the anharmonic fundamental where one is given, it was 3.3% off on average and 12% at worst, and its changes between defects in one host were 15% off, with the right sign in all 61 that were over 3%. Ten of those stretches have only a harmonic value, which was 5% too high on average. With the same anharmonic shifts, HSE06 was about 4% off (mostly too high), PBEsol 6% (mostly too low) and RPBE 3%. Over both H and heavier atoms, 45 isotope shifts were 4.6% off. Most of the measured lines were read in abstracts, reviews and tables, and no mode in a gap of the host's bands was among them.", "known_error": "In 95 defects in oxides, nitrides and other crystals with wide gaps, a cell of about twice this size changed local modes by 0.5% on average and 2.6% at most, but for one that relaxed otherwise. A 2×2×2 k-mesh changed those of about 120 defects by 0.2% on average and 3% at most. Harder PAW files at 950 eV changed 115 defects' modes by 0.5% on average and 7% at most. Moving every atom changed three defects' by at most 0.2%. A mode near a band's edge can count as local in one cell and not in another, and one can be missed if it's weakly localised, above all in a gap, or if it lies mostly on a displaced neighbour. Under 1,000 cm⁻¹ HSE06's values, which come from its forces, are now and then rough. ", "definitions": "A local mode here lies outside the perfect crystal's phonon bands (over 1% above their top, or in a gap and 2.5% clear of them), and has at least 30% of its kinetic energy on the light atoms and their neighbours. The defect's other atoms may have modes of their own, which are given apart, and only where they were calculated and lie over 2% above the bands. The point group is that of the atoms within about 3 Å of the defect, to 0.05 Å. Modes that it makes degenerate are given as one, at their mean, since the cell's shape and its k-points can split them, and can lower the point group too. Wavenumbers are harmonic unless they're called anharmonic, and are for each element's commonest isotope. Whether a mode shows in infrared absorption or Raman scattering isn't calculated. A light atom's force constants and own wavenumbers are with every other atom held, along its three principal axes, and aren't lines of a spectrum. Its quartiles are those of the wavenumbers among which its kinetic energy along that axis is shared once all atoms move. Inside the host's bands these are rough, since they rest mostly on the perfect crystal's force constants, and are no sharp lines. A small v is a vacancy.", "structure_in_r²SCAN": {"shape": "One H lies between the sites, with 1 O at 0.98 Å. A 5-fold site of Ga is empty, 0.93 Å from the H.", "point_group": "Cs", "atoms_Å": {"H#1": "0.000 0.000 0.000", "O#2": "0.759 0.442 -0.444", "O#3": "-0.755 -0.436 1.876"}, "largest_force_left_eV/Å": 0.009}, "electrons_in_r²SCAN": {"net_spin_μB": 0, "least_gap_within_one_spin_at_the_k_point_eV": 2.62, "energies_of_other_net_spins_above_it_unrelaxed_eV": {"2 μB": 2.76}}, "top_of_the_host's_phonon_bands_in_r²SCAN": "697 cm⁻¹, from the force constants of a perfect cell of 168 sites. Those lack the long-range field of the longest longitudinal optical waves, which may lie higher, or in a gap. Without that field a gap among the optical bands can also close, and a mode in it then isn't listed.", "local_modes": [{"r²SCAN_wavenumber_cm⁻¹": 3418, "degeneracy": 1, "lies": "390% above the host's phonon bands", "motion": "It mainly stretches O#2–H#1.", "shares_of_its_kinetic_energy": {"H#1": 0.94, "O#2": 0.06}, "moves_for_a_longest_of_1": {"H#1": "-0.78 -0.45 0.43", "O#2": "0.05 0.03 -0.03"}, "changes_of_bonds_with_those_moves": {"H#1–O#2": 1.06}, "isotopes_in_r²SCAN": [{"change": "D in place of H at H#1", "wavenumber_cm⁻¹": 2490, "shift_cm⁻¹": -928.2, "ratio_of_H's_to_D's": 1.373}, {"change": "¹⁸O in place of ¹⁶O at O#2", "wavenumber_cm⁻¹": 3407, "shift_cm⁻¹": -11.4}], "anharmonic_in_r²SCAN": {"fundamental_cm⁻¹": 3201, "change_from_the_harmonic_%": -6.3, "first_overtone_cm⁻¹": 6167, "fundamental_with_D_cm⁻¹": 2377, "ratio_of_H's_to_D's": 1.347, "change_in_O#2–H#1_in_Å_and_energy_in_eV": ["-0.260 2.863", "-0.130 0.482", "0.000 0.000", "0.130 0.251", "0.260 0.741", "0.389 1.239", "0.519 1.646"], "notes": ["Of the terms that are left out, the neighbours' giving way to its mean pull would by itself lower it by roughly 2%."]}, "by_method_cm⁻¹": {"r²SCAN": 3418, "HSE06": 3527, "PBEsol": 3190, "RPBE": 3275}, "methods'_range_as_%_of_their_mean": 10.0}, {"r²SCAN_wavenumber_cm⁻¹": 946, "degeneracy": 1, "lies": "36% above the host's phonon bands", "motion": "H#1 moves across its bond to O#2: a bend, or wag.", "shares_of_its_kinetic_energy": {"H#1": 0.94, "O#2": 0.04}, "moves_for_a_longest_of_1": {"H#1": "-0.50 0.87 0.00", "O#2": "0.03 -0.05 0.00"}, "isotopes_in_r²SCAN": [{"change": "D in place of H at H#1", "no_value": "It then mixes with other modes, or no longer counts as local."}, {"change": "¹⁸O in place of ¹⁶O at O#2", "wavenumber_cm⁻¹": 944, "shift_cm⁻¹": -2.1}], "by_method_cm⁻¹": {"r²SCAN": 946, "HSE06": 979, "PBEsol": 966, "RPBE": 948}, "methods'_range_as_%_of_their_mean": 3.5}, {"r²SCAN_wavenumber_cm⁻¹": 820, "degeneracy": 1, "lies": "18% above the host's phonon bands", "motion": "H#1 moves across its bond to O#2: a bend, or wag.", "shares_of_its_kinetic_energy": {"H#1": 0.86, "O#2": 0.1}, "moves_for_a_longest_of_1": {"H#1": "0.38 0.22 0.90", "O#2": "-0.02 -0.01 -0.08"}, "isotopes_in_r²SCAN": [{"change": "D in place of H at H#1", "no_value": "It then mixes with other modes, or no longer counts as local."}, {"change": "¹⁸O in place of ¹⁶O at O#2", "wavenumber_cm⁻¹": 816, "shift_cm⁻¹": -4.4}], "by_method_cm⁻¹": {"r²SCAN": 820, "HSE06": 831, "PBEsol": 818, "RPBE": 816}, "methods'_range_as_%_of_their_mean": 1.8}], "light_atoms_in_r²SCAN": [{"atom": "H#1", "neighbours_Å": {"O#2": 0.984}, "nearest_N_O_or_F_that_it_faces": "O#3, at 2.07 Å from it and 2.91 Å from O#2, with an angle of 142° at the H", "principal_axes": [{"axis": "-0.78 -0.46 0.43", "force_constant_eV/Å²": 40.7, "own_wavenumber_cm⁻¹": 3315, "quartiles_cm⁻¹": [3420, 3420, 3420]}, {"axis": "-0.50 0.87 0.00", "force_constant_eV/Å²": 3.17, "own_wavenumber_cm⁻¹": 925, "quartiles_cm⁻¹": [950, 950, 950]}, {"axis": "0.37 0.21 0.90", "force_constant_eV/Å²": 2.21, "own_wavenumber_cm⁻¹": 773, "quartiles_cm⁻¹": [820, 820, 820]}], "harmonic_zero_point_energy_saved_by_D_meV": 88}], "bonds_by_method_Å": {"H#1–O#2": {"r²SCAN": 0.984, "HSE06": 0.978, "PBEsol": 1.003, "RPBE": 0.993}, "H#1···O#3": {"r²SCAN": 2.069, "HSE06": 2.096, "PBEsol": 1.981, "RPBE": 1.948}}, "host_crystal": {"primitive_cell_Å": ["6.6346 0.0248 0.0275", "-1.6479 2.8543 0.0000", "1.6985 0.9806 8.6074"], "supercell_matrices": {"84 sites": [[1, 2, -1], [0, -2, -1], [-1, 2, 0]]}}, "run_times": ["r²SCAN relaxation, force constants and local modes, in VASP, in the small cell (84 atoms): 5,301 s on 16 vCPUs (AMD EPYC).", "HSE06 relaxation and displacements, in VASP, in the small cell (84 atoms): 5,500 s on 32 vCPUs (AMD EPYC).", "PBEsol relaxation and displacements, in VASP, in the small cell (84 atoms): 878 s on 16 vCPUs (Intel Xeon).", "RPBE relaxation and displacements, in VASP, in the small cell (84 atoms): 1,307 s on 16 vCPUs (AMD EPYC).", "r²SCAN single point at another spin, in VASP, in the small cell (84 atoms): 1,181 s on 16 vCPUs (AMD EPYC)."]}